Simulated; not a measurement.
{"title": "Ordered monolayers of R–COOH (R = dodecyl) on bare Cu₂O(111)", "method": "Plane-wave PAW DFT in VASP 6.6.1, at 0 K with no vibrations. rev-vdW-DF2 relaxed the structures, and r²SCAN+rVV10, optB88-vdW and BEEF-vdW are single points on those. The three vdW-DFs use VASP's recommended PAW datasets at 500 eV, and r²SCAN+rVV10 harder ones at 600 eV. The single points have real-space projectors, a dipole correction and on a metal a finer mesh of k-points than the relaxations. Smearing is Gaussian, of 0.15 eV on a metal and otherwise 0.03, and energies are extrapolated to none. At each density, rigid molecules with extended chains were packed from random starts, the learned potential PET-MAD-S with D3 relaxed and varied the best of those, and DFT relaxed the lowest few. The free molecule is the lowest of up to four conformers, with its chain extended. A second search on the potential began from the lowest arrangements of the heads and their protons that it had found with ethyl tails.", "known_errors": "This kind of calculation missed our marks against measured monolayers, each of which was compared at its measured density, or else at the one with the lowest energy per molecule. For 33 layers the change of work function was off by 0.5 to 0.6 eV (69 to 87%, by the functional), mostly too negative, which is about as poor as guessing one value. Only 8 of those were measured from a clean face, and there rev-vdW-DF2 was off by 0.4 eV (56%). The tilts of 22 were off by 23° (109%), mostly too large. The thicknesses of 13 were off by 18%, and the densities of 18 by 19%, both mostly too small. The energies are unchecked. A second, harder search of 55 random layers found a packing over 0.1 eV lower for 3 of them, by up to 0.3 eV (16%). It moved their changes of work function, which depend strongly on the packing, by about 0.14 eV (12%) on average, and by up to 1.6 eV. Finer k-points moved 16 layers' energies by at most 0.02 eV (0.3% on average). The layer is a perfect crystal with at most three molecules in its cell, on a flat face. So small a cell can space the heads unevenly, which overstates a layer's crowding. A real layer has disordered chains, domains and pinholes, and may rebuild the face, as thiolates do on Cu, Ag and Au by binding adatoms. The search started from the stated form of the head, with acidic protons free to move, so another form may be lower. No barrier to forming the layer, or to its falling apart, was calculated. The energies leave out the entropy that a gas loses on binding, and any solvent, so they don't by themselves say which density forms. ", "face": {"name": "bare Cu₂O(111)", "made": "The slab was cut from the bulk crystal, with 4 trilayers, of which the lowest 2 are held. Its back is bare and relaxed. It keeps the lattice constants of r²SCAN+rVV10, and was relaxed again in each layer's own cell.", "reference": "In some cells the clean face takes another form, which in rev-vdW-DF2 lowers its energy by 0.13 eV per nm², and changes its work function by -0.13 eV. The energies and changes of work function all count from that form, whose gain per area and vacuum level are from runs in one such cell.", "caveat": "This is the stoichiometric face, whose singly bonded Cu have sunk sideways, 1.6 Å from their sites, and move easily. A face without them may be more stable, and wasn't tried."}, "molecule": {"formula": "C₁₃H₂₆O₂", "smiles": "OC(=O)CCCCCCCCCCCC", "R": "dodecyl"}, "equation": "R–COOH → RCOO* + H*", "notation": "* marks what is on the face, and a negative energy is downhill from the clean face and the gas. The H* is on one of the face's anions. A tilt is from the face's normal, and the thickness runs from the clean face's highest atom to each molecule's highest, both other than H, and is averaged over the cell's molecules. The change of work function is that of the vacuum level over the face, against that under the slab. It leaves out band bending.", "layers": [{"molecules_per_nm²": 4.84, "area_per_molecule_Å²": 20.7, "molecules_in_the_cell": 3, "k_points": "2×3", "energy_of_the_equation_per_molecule_eV": {"rev-vdW-DF2": -2.22, "r²SCAN+rVV10": -2.35, "optB88-vdW": -2.75, "BEEF-vdW": -1.72}, "energy_per_area_in_rev-vdW-DF2_eV_per_nm²": -10.7, "change_of_work_function_eV": {"rev-vdW-DF2": -1.54, "r²SCAN+rVV10": -1.57, "optB88-vdW": -1.53, "BEEF-vdW": -1.4}, "tilt_of_each_tail_degrees": [36, 37, 35], "thickness_Å": 14.8, "gauche_bonds_within_the_cell's_tails": 0, "each_molecule's_bonds_to_the_face_Å": ["none", "O–Cu 1.86", "O–Cu 1.85"], "packings_relaxed_with_the_potential": 480, "DFT's_other_packings_above_it_eV_per_molecule": [0.08, 0.16], "notes_on_the_results": {"doubts": ["Not every molecule has a bond to the face, going by distances.", "Protons moved as it relaxed. In each cell the molecules have given 2 to the face, where by the equation they give 3. The values are of the relaxed structure.", "One of the face's Cu has moved by 1.2 Å under the layer, and the values include that change of the face."]}}, {"molecules_per_nm²": 3.23, "area_per_molecule_Å²": 31.0, "molecules_in_the_cell": 1, "k_points": "3×3", "energy_of_the_equation_per_molecule_eV": {"rev-vdW-DF2": -2.37, "r²SCAN+rVV10": -2.44, "optB88-vdW": -2.8, "BEEF-vdW": -2.1}, "energy_per_area_in_rev-vdW-DF2_eV_per_nm²": -7.6, "change_of_work_function_eV": {"rev-vdW-DF2": -1.04, "r²SCAN+rVV10": -1.07, "optB88-vdW": -1.03, "BEEF-vdW": -0.93}, "tilt_of_each_tail_degrees": [52], "thickness_Å": 11.8, "gauche_bonds_within_the_cell's_tails": 0, "each_molecule's_bonds_to_the_face_Å": ["O–Cu 1.86"], "packings_relaxed_with_the_potential": 239, "DFT's_other_packings_above_it_eV_per_molecule": [0.05, 0.08], "doubts": ["Some of these results are doubtful; see the notes after them."], "notes_on_the_results": {"doubts": ["Protons moved as it relaxed. In each cell the molecules have given none to the face, where by the equation they give 1. The values are of the relaxed structure.", "One of the face's Cu has moved by 1.4 Å under the layer, and the values include that change of the face."]}}], "between_the_densities": {"molecules_per_nm²_with_the_lowest_energy_per_molecule": {"rev-vdW-DF2": 3.23, "r²SCAN+rVV10": 3.23, "optB88-vdW": 3.23, "BEEF-vdW": 3.23}, "one_density_is_within_0.05_eV_of_the_lowest_in_every_method": true, "energy_of_each_added_molecule_eV": {"from 3.23 to 4.84 per nm²": {"rev-vdW-DF2": -1.9, "r²SCAN+rVV10": -2.2, "optB88-vdW": -2.6, "BEEF-vdW": -0.9}}, "note": "An added molecule's energy is a small difference between two layers, which magnifies their errors several times."}, "structure_of_one_layer": {"molecules_per_nm²": 3.23, "cell_Å": [[2.991, -5.181, 0.0], [2.991, 5.181, 0.0], [0.0, 0.0, 48.0]], "atoms_Å": ["O 3.50 1.74 1.00 held", "Cu 0.98 -0.50 2.22 held", "Cu 2.12 2.66 1.72 held", "Cu 1.95 -2.58 1.63 held", "Cu 3.38 0.08 1.69 held", "O 3.50 -1.71 2.11 held", "O 2.84 -4.79 3.47 held", "Cu 3.04 -1.50 3.91 held", "Cu 4.33 1.22 4.16 held", "Cu 1.33 1.23 4.21 held", "Cu 2.77 3.87 4.25 held", "O 2.84 2.11 4.84 held", "O 2.76 -1.35 5.78", "Cu 2.83 2.11 6.67", "Cu 1.29 -0.48 6.54", "Cu 4.26 -0.49 6.53", "Cu 2.78 -3.06 6.56", "O 5.76 0.38 7.25", "O 2.79 2.12 8.51", "Cu 2.56 5.44 9.10", "Cu 4.20 -2.18 8.90", "Cu 4.31 3.00 9.10", "Cu 2.76 0.32 8.93", "O 2.81 -1.32 9.79", "O 2.57 5.46 10.96", "C 1.92 5.02 11.97", "O 0.82 4.36 11.94", "C 2.55 5.27 13.31", "C 3.61 4.19 13.62", "C 4.42 4.54 14.87", "C 5.46 3.48 15.23", "C 6.30 3.87 16.45", "C 7.37 2.84 16.82", "C 8.21 3.24 18.03", "C 9.27 2.22 18.41", "C 10.10 2.63 19.63", "C 11.16 1.60 20.03", "C 12.00 2.03 21.23", "C 13.06 1.00 21.61", "H 3.04 6.26 13.29", "H 1.77 5.28 14.09", "H 3.11 3.21 13.75", "H 4.29 4.10 12.76", "H 3.73 4.69 15.73", "H 4.93 5.51 14.71", "H 6.12 3.32 14.36", "H 4.96 2.52 15.43", "H 6.79 4.85 16.26", "H 5.64 4.04 17.32", "H 8.04 2.68 15.95", "H 6.88 1.86 17.01", "H 7.53 3.41 18.89", "H 8.69 4.22 17.83", "H 8.78 1.24 18.61", "H 9.95 2.05 17.55", "H 9.42 2.80 20.49", "H 10.59 3.60 19.43", "H 10.67 0.63 20.25", "H 11.83 1.41 19.16", "H 12.48 3.00 21.01", "H 11.33 2.21 22.09", "H 13.67 1.33 22.47", "H 13.75 0.81 20.77", "H 12.60 0.03 21.88", "H 3.29 -1.08 10.88"]}, "run_times": ["rev-vdW-DF2 relaxation of a molecule in VASP, with the learned potential PET-MAD-S choosing the steps, 2 runs (41 atoms): 335 to 336 s each on 32 vCPUs (AMD EPYC).", "single points of a molecule in VASP, in rev-vdW-DF2, optB88-vdW, BEEF-vdW (41 atoms): 373 s on 32 vCPUs (AMD EPYC).", "single points of a molecule in VASP, in r²SCAN+rVV10 (41 atoms): 443 s on 32 vCPUs (AMD EPYC).", "search over packings with the learned potential PET-MAD-S and D3, 7 runs (81 to 171 atoms): 1,257 to 4,229 s each on 32 vCPUs (AMD EPYC, Intel Xeon).", "rev-vdW-DF2 relaxation in VASP, with the learned potential PET-MAD-S choosing the steps, 7 runs (65 to 171 atoms): 324 to 26,861 s each on 32 vCPUs (AMD EPYC).", "rev-vdW-DF2 relaxation in VASP, with the learned potential PET-MAD-S choosing the steps, 4 runs (24 to 48 atoms): 1,365 to 5,487 s each on 16 vCPUs (AMD EPYC).", "single points in VASP, in rev-vdW-DF2, optB88-vdW, BEEF-vdW, 2 runs (65 to 171 atoms): 928 to 1,632 s each on 32 vCPUs (AMD EPYC).", "single points in VASP, in r²SCAN+rVV10, 4 runs (24 to 171 atoms): 212 to 1,607 s each on 32 vCPUs (AMD EPYC).", "single points in VASP, in rev-vdW-DF2, with spin, 2 runs (65 to 171 atoms): 516 to 1,872 s each on 32 vCPUs (AMD EPYC).", "single points in VASP, in rev-vdW-DF2, optB88-vdW, BEEF-vdW, 2 runs (24 to 48 atoms): 1,366 to 2,148 s each on 16 vCPUs (AMD EPYC).", "search over packings with the learned potential PET-MAD-S and D3, 7 runs (35 to 65 atoms): 181 to 516 s each on 16 vCPUs (AMD EPYC, Intel Xeon)."]}